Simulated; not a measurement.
{"series": "Diffusion of Cl along interfaces of Rh (fcc)", "what_changes": "the liner or cap", "about": "These values are gathered from the members' own records, and the series may have further members that aren't given here. A pair of members is compared in the methods that have both. The methods disagree on it if two put it in opposite orders, each by more than any stated margin, and it's otherwise too close to tell if one is within that margin. Signs are counted likewise. A percentage is null where the mean size is within the margin. Agreement between methods doesn't show that they're right.", "quantities": [{"quantity": "activation energy in the easiest direction, in eV", "methods_and_checks": [{"for": ["coherent interface of Rh(111) with Ru(0001)", "coincidence interface of Rh(111) with N-terminated TiN(111)", "coincidence interface of Rh(111) with N-terminated WC-type TaN(0001)", "coincidence interface of Rh(111) with N-terminated wurtzite AlN(000-1)", "coincidence interface of Rh(111) with O-terminated α-quartz SiO2(0001)", "coincidence interface of Rh(111) with Si-terminated 3C-SiC(111)", "coincidence interface of Rh(111) with Ta-terminated WC-type TaN(0001)", "coincidence interface of Rh(111) with Ti(0001)", "coincidence interface of Rh(111) with Ti-terminated TiN(111)", "coincidence interface of Rh(111) with TiN(001)", "coincidence interface of Rh(111) with bcc Ta(110)", "coincidence interface of Rh(111) with β-Si3N4(0001)"], "about": "r²SCAN forms and saddles in the DFT code, from a learned potential's search, with the other methods as single points on those structures, scaled to their own lattices. They're at 0 K, with one defect in a small periodic cell. Each activation energy counts from the lowest state in its own cell, so an interface that binds the mover can have a higher one than the crystal and still carry more. H, B, C, N and O were made to travel only as interstitials. Guests weren't tried inside the liner or cap. This sort missed its lab check, of activation energies along wires' interfaces. Differences between liners or caps were off by 0.39 eV, or 128% of their measured size. Real liners and caps are often amorphous, and ours are crystals."}, {"for": ["coincidence interface of Rh(111) with hcp Co(0001)"], "about": "Each activation energy counts from the lowest state in its own cell, so an interface that binds the mover can have a higher one than the crystal and still carry more. H, B, C, N and O were made to travel only as interstitials. Guests weren't tried inside the liner or cap. This sort missed its lab check, of activation energies along wires' interfaces. Differences between liners or caps were off by 0.39 eV, or 128% of their measured size. Real liners and caps are often amorphous, and ours are crystals."}, {"for": ["coincidence interface of Rh(111) with two sheets of graphene"], "about": "r²SCAN+rVV10 forms and saddles in the DFT code, from a learned potential's search, with the other methods as single points on those structures, scaled to their own lattices. They're at 0 K, with one defect in a small periodic cell. Each activation energy counts from the lowest state in its own cell, so an interface that binds the mover can have a higher one than the crystal and still carry more. H, B, C, N and O were made to travel only as interstitials. Guests weren't tried inside the liner or cap. This sort missed its lab check, of activation energies along wires' interfaces. Differences between liners or caps were off by 0.39 eV, or 128% of their measured size. Real liners and caps are often amorphous, and ours are crystals."}], "members": [{"member": "coherent interface of Rh(111) with Ru(0001)", "r²SCAN": 2.65, "PBEsol": 3.08, "RPBE": 2.52}, {"member": "coincidence interface of Rh(111) with N-terminated TiN(111)", "r²SCAN": 1.81, "PBEsol": 2.23, "RPBE": 1.67}, {"member": "coincidence interface of Rh(111) with N-terminated WC-type TaN(0001)", "r²SCAN": 2.0, "PBEsol": 2.45, "RPBE": 1.7}, {"member": "coincidence interface of Rh(111) with N-terminated wurtzite AlN(000-1)", "note": "For Cl in place of Rh, with one Rh vacancy, at the interface: in this narrow cell it can travel through its periodic image, by a closed row of displaced atoms or by leaving a part of itself behind, which is no lone defect's route. Such forms, and the hops whose proposed paths do so, were set aside. ", "r²SCAN": 2.0, "PBEsol": 2.55, "RPBE": 1.91}, {"member": "coincidence interface of Rh(111) with O-terminated α-quartz SiO2(0001)", "note": "For Cl as an interstitial, or on a site beside an interstitial Rh atom, at the interface: at its highest point in either direction the two sides have sheared by 0.4 Å, which one defect couldn't do to a wide interface, so that barrier may depend on the cell's width. For Cl as an interstitial, or on a site beside an interstitial Rh atom, at the interface: the host can rebuild around it into a structure that is 0.27 eV lower in r²SCAN, at the relaxations' settings. That was set aside, so its forms here are only metastable, and a route through rebuilt ones might have a lower top.", "r²SCAN": 2.67, "PBEsol": 2.86, "RPBE": 2.44}, {"member": "coincidence interface of Rh(111) with Si-terminated 3C-SiC(111)", "r²SCAN": 2.53, "PBEsol": 2.61, "RPBE": 2.35}, {"member": "coincidence interface of Rh(111) with Ta-terminated WC-type TaN(0001)", "note": "For Cl in place of Rh, with one Rh vacancy, at the interface: in this narrow cell it can travel through its periodic image, by a closed row of displaced atoms or by leaving a part of itself behind, which is no lone defect's route. Such forms, and the hops whose proposed paths do so, were set aside. ", "r²SCAN": 2.55, "PBEsol": 2.69, "RPBE": 2.33}, {"member": "coincidence interface of Rh(111) with Ti(0001)", "note": "For Cl in place of Rh, with one Rh vacancy, at the interface: at its highest point in either direction the two sides have sheared by 0.4 Å, which one defect couldn't do to a wide interface, so that barrier may depend on the cell's width. For Cl in place of Rh, with one Rh vacancy, at the interface: the host can rebuild around it into a structure that is 3.32 eV lower in r²SCAN, at the relaxations' settings. That was set aside, so its forms here are only metastable, and a route through rebuilt ones might have a lower top. For Cl as an interstitial, or on a site beside an interstitial Rh atom, at the interface: in this narrow cell it can travel through its periodic image, by a closed row of displaced atoms or by leaving a part of itself behind, which is no lone defect's route. Such forms, and the hops whose proposed paths do so, were set aside. For Cl as an interstitial, or on a site beside an interstitial Rh atom, at the interface: the host can rebuild around it into a structure that is 5.59 eV lower in r²SCAN, at the relaxations' settings. That was set aside, so its forms here are only metastable, and a route through rebuilt ones might have a lower top. For Cl as an interstitial, or on a site beside an interstitial Rh atom, at the interface: it probably lies lower just beyond the searched zone, so it may not stay at the interface.", "r²SCAN": 3.17, "PBEsol": 3.24, "RPBE": 2.93}, {"member": "coincidence interface of Rh(111) with Ti-terminated TiN(111)", "r²SCAN": 2.87, "PBEsol": 3.0, "RPBE": 2.65}, {"member": "coincidence interface of Rh(111) with TiN(001)", "r²SCAN": 2.02, "PBEsol": 2.2, "RPBE": 1.86}, {"member": "coincidence interface of Rh(111) with bcc Ta(110)", "note": "For Cl in place of Rh, with one Rh vacancy, at the interface: in this narrow cell it can travel through its periodic image, by a closed row of displaced atoms or by leaving a part of itself behind, which is no lone defect's route. Such forms, and the hops whose proposed paths do so, were set aside. For Cl as an interstitial, or on a site beside an interstitial Rh atom, at the interface: the host can rebuild around it into a structure that is 1.04 eV lower in r²SCAN, at the relaxations' settings. That was set aside, so its forms here are only metastable, and a route through rebuilt ones might have a lower top. For Cl as an interstitial, or on a site beside an interstitial Rh atom, at the interface: it probably lies lower just beyond the searched zone, so it may not stay at the interface.", "r²SCAN": 2.25, "PBEsol": 2.5, "RPBE": 2.09}, {"member": "coincidence interface of Rh(111) with hcp Co(0001)"}, {"member": "coincidence interface of Rh(111) with two sheets of graphene", "note": "For Cl on a site, at the interface: in RPBE+D4, the program warns that its dispersion energy in the cell without the defect may not compare with other structures'. For Cl on a site, at the interface: in RPBE+D4, the program warns that its dispersion energy at its lowest form may not compare with other structures'. For Cl in place of Rh, with one Rh vacancy, at the interface: in RPBE+D4, the program warns that its dispersion energy in the cell without the defect may not compare with other structures'. For Cl in place of Rh, with one Rh vacancy, at the interface: in RPBE+D4, the program warns that its dispersion energy at its lowest form may not compare with other structures'. For Cl as an interstitial, or on a site beside an interstitial Rh atom, at the interface: in RPBE+D4, the program warns that its dispersion energy in the cell without the defect may not compare with other structures'. For Cl as an interstitial, or on a site beside an interstitial Rh atom, at the interface: in RPBE+D4, the program warns that its dispersion energy at its lowest form may not compare with other structures'. For Cl as an interstitial, or on a site beside an interstitial Rh atom, at the interface: in RPBE+D4, the program warns that its dispersion energy at its highest point along [-101] may not compare with other structures'.", "r²SCAN+rVV10": 0.7, "rev-vdW-DF2": 0.64, "RPBE+D4": 0.76}, {"member": "coincidence interface of Rh(111) with β-Si3N4(0001)", "r²SCAN": 3.22, "PBEsol": 3.17, "RPBE": 2.98}]}, {"quantity": "segregation energy of the lowest state, in eV (negative where it's bound)", "methods_and_checks": [{"for": ["coherent interface of Rh(111) with Ru(0001)", "coincidence interface of Rh(111) with N-terminated TiN(111)", "coincidence interface of Rh(111) with N-terminated WC-type TaN(0001)", "coincidence interface of Rh(111) with N-terminated wurtzite AlN(000-1)", "coincidence interface of Rh(111) with O-terminated α-quartz SiO2(0001)", "coincidence interface of Rh(111) with Si-terminated 3C-SiC(111)", "coincidence interface of Rh(111) with Ta-terminated WC-type TaN(0001)", "coincidence interface of Rh(111) with Ti(0001)", "coincidence interface of Rh(111) with Ti-terminated TiN(111)", "coincidence interface of Rh(111) with TiN(001)", "coincidence interface of Rh(111) with bcc Ta(110)", "coincidence interface of Rh(111) with β-Si3N4(0001)"], "about": "r²SCAN forms and saddles in the DFT code, from a learned potential's search, with the other methods as single points on those structures, scaled to their own lattices. They're at 0 K, with one defect in a small periodic cell. Each activation energy counts from the lowest state in its own cell, so an interface that binds the mover can have a higher one than the crystal and still carry more. H, B, C, N and O were made to travel only as interstitials. Guests weren't tried inside the liner or cap. This sort missed its lab check, of activation energies along wires' interfaces. Differences between liners or caps were off by 0.39 eV, or 128% of their measured size. Real liners and caps are often amorphous, and ours are crystals."}, {"for": ["coincidence interface of Rh(111) with hcp Co(0001)"], "about": "Each activation energy counts from the lowest state in its own cell, so an interface that binds the mover can have a higher one than the crystal and still carry more. H, B, C, N and O were made to travel only as interstitials. Guests weren't tried inside the liner or cap. This sort missed its lab check, of activation energies along wires' interfaces. Differences between liners or caps were off by 0.39 eV, or 128% of their measured size. Real liners and caps are often amorphous, and ours are crystals."}, {"for": ["coincidence interface of Rh(111) with two sheets of graphene"], "about": "r²SCAN+rVV10 forms and saddles in the DFT code, from a learned potential's search, with the other methods as single points on those structures, scaled to their own lattices. They're at 0 K, with one defect in a small periodic cell. Each activation energy counts from the lowest state in its own cell, so an interface that binds the mover can have a higher one than the crystal and still carry more. H, B, C, N and O were made to travel only as interstitials. Guests weren't tried inside the liner or cap. This sort missed its lab check, of activation energies along wires' interfaces. Differences between liners or caps were off by 0.39 eV, or 128% of their measured size. Real liners and caps are often amorphous, and ours are crystals."}], "members": [{"member": "coherent interface of Rh(111) with Ru(0001)", "r²SCAN": -0.12, "PBEsol": -0.1, "RPBE": -0.13}, {"member": "coincidence interface of Rh(111) with N-terminated TiN(111)", "r²SCAN": -1.53, "PBEsol": -1.34, "RPBE": -1.57}, {"member": "coincidence interface of Rh(111) with N-terminated WC-type TaN(0001)", "r²SCAN": -1.73, "PBEsol": -1.56, "RPBE": -1.83}, {"member": "coincidence interface of Rh(111) with N-terminated wurtzite AlN(000-1)", "note": "For Cl in place of Rh, with one Rh vacancy, at the interface: in this narrow cell it can travel through its periodic image, by a closed row of displaced atoms or by leaving a part of itself behind, which is no lone defect's route. Such forms, and the hops whose proposed paths do so, were set aside. ", "r²SCAN": -1.68, "PBEsol": -1.6, "RPBE": -1.66}, {"member": "coincidence interface of Rh(111) with O-terminated α-quartz SiO2(0001)", "note": "For Cl as an interstitial, or on a site beside an interstitial Rh atom, at the interface: at its highest point in either direction the two sides have sheared by 0.4 Å, which one defect couldn't do to a wide interface, so that barrier may depend on the cell's width. For Cl as an interstitial, or on a site beside an interstitial Rh atom, at the interface: the host can rebuild around it into a structure that is 0.27 eV lower in r²SCAN, at the relaxations' settings. That was set aside, so its forms here are only metastable, and a route through rebuilt ones might have a lower top.", "r²SCAN": -3.31, "PBEsol": -3.11, "RPBE": -3.3}, {"member": "coincidence interface of Rh(111) with Si-terminated 3C-SiC(111)", "r²SCAN": -1.19, "PBEsol": -0.92, "RPBE": -1.09}, {"member": "coincidence interface of Rh(111) with Ta-terminated WC-type TaN(0001)", "note": "For Cl in place of Rh, with one Rh vacancy, at the interface: in this narrow cell it can travel through its periodic image, by a closed row of displaced atoms or by leaving a part of itself behind, which is no lone defect's route. Such forms, and the hops whose proposed paths do so, were set aside. ", "r²SCAN": -0.75, "PBEsol": -0.7, "RPBE": -0.63}, {"member": "coincidence interface of Rh(111) with Ti(0001)", "note": "For Cl in place of Rh, with one Rh vacancy, at the interface: at its highest point in either direction the two sides have sheared by 0.4 Å, which one defect couldn't do to a wide interface, so that barrier may depend on the cell's width. For Cl in place of Rh, with one Rh vacancy, at the interface: the host can rebuild around it into a structure that is 3.32 eV lower in r²SCAN, at the relaxations' settings. That was set aside, so its forms here are only metastable, and a route through rebuilt ones might have a lower top. For Cl as an interstitial, or on a site beside an interstitial Rh atom, at the interface: in this narrow cell it can travel through its periodic image, by a closed row of displaced atoms or by leaving a part of itself behind, which is no lone defect's route. Such forms, and the hops whose proposed paths do so, were set aside. For Cl as an interstitial, or on a site beside an interstitial Rh atom, at the interface: the host can rebuild around it into a structure that is 5.59 eV lower in r²SCAN, at the relaxations' settings. That was set aside, so its forms here are only metastable, and a route through rebuilt ones might have a lower top. For Cl as an interstitial, or on a site beside an interstitial Rh atom, at the interface: it probably lies lower just beyond the searched zone, so it may not stay at the interface.", "r²SCAN": -1.41, "PBEsol": -1.34, "RPBE": -1.26}, {"member": "coincidence interface of Rh(111) with Ti-terminated TiN(111)", "r²SCAN": -0.98, "PBEsol": -0.91, "RPBE": -0.91}, {"member": "coincidence interface of Rh(111) with TiN(001)", "r²SCAN": -1.68, "PBEsol": -1.72, "RPBE": -1.63}, {"member": "coincidence interface of Rh(111) with bcc Ta(110)", "note": "For Cl in place of Rh, with one Rh vacancy, at the interface: in this narrow cell it can travel through its periodic image, by a closed row of displaced atoms or by leaving a part of itself behind, which is no lone defect's route. Such forms, and the hops whose proposed paths do so, were set aside. For Cl as an interstitial, or on a site beside an interstitial Rh atom, at the interface: the host can rebuild around it into a structure that is 1.04 eV lower in r²SCAN, at the relaxations' settings. That was set aside, so its forms here are only metastable, and a route through rebuilt ones might have a lower top. For Cl as an interstitial, or on a site beside an interstitial Rh atom, at the interface: it probably lies lower just beyond the searched zone, so it may not stay at the interface.", "r²SCAN": -0.8, "PBEsol": -0.88, "RPBE": -0.73}, {"member": "coincidence interface of Rh(111) with hcp Co(0001)"}, {"member": "coincidence interface of Rh(111) with two sheets of graphene", "note": "For Cl on a site, at the interface: in RPBE+D4, the program warns that its dispersion energy in the cell without the defect may not compare with other structures'. For Cl on a site, at the interface: in RPBE+D4, the program warns that its dispersion energy at its lowest form may not compare with other structures'. For Cl in place of Rh, with one Rh vacancy, at the interface: in RPBE+D4, the program warns that its dispersion energy in the cell without the defect may not compare with other structures'. For Cl in place of Rh, with one Rh vacancy, at the interface: in RPBE+D4, the program warns that its dispersion energy at its lowest form may not compare with other structures'. For Cl as an interstitial, or on a site beside an interstitial Rh atom, at the interface: in RPBE+D4, the program warns that its dispersion energy in the cell without the defect may not compare with other structures'. For Cl as an interstitial, or on a site beside an interstitial Rh atom, at the interface: in RPBE+D4, the program warns that its dispersion energy at its lowest form may not compare with other structures'. For Cl as an interstitial, or on a site beside an interstitial Rh atom, at the interface: in RPBE+D4, the program warns that its dispersion energy at its highest point along [-101] may not compare with other structures'.", "r²SCAN+rVV10": -2.95, "rev-vdW-DF2": -2.84, "RPBE+D4": -2.94}, {"member": "coincidence interface of Rh(111) with β-Si3N4(0001)", "r²SCAN": -2.44, "PBEsol": -2.22, "RPBE": -2.29}]}, {"quantity": "activation energy in the easiest direction less the perfect crystal's, in eV", "methods_and_checks": [{"for": ["coherent interface of Rh(111) with Ru(0001)", "coincidence interface of Rh(111) with N-terminated TiN(111)", "coincidence interface of Rh(111) with N-terminated WC-type TaN(0001)", "coincidence interface of Rh(111) with N-terminated wurtzite AlN(000-1)", "coincidence interface of Rh(111) with O-terminated α-quartz SiO2(0001)", "coincidence interface of Rh(111) with Si-terminated 3C-SiC(111)", "coincidence interface of Rh(111) with Ta-terminated WC-type TaN(0001)", "coincidence interface of Rh(111) with Ti(0001)", "coincidence interface of Rh(111) with Ti-terminated TiN(111)", "coincidence interface of Rh(111) with TiN(001)", "coincidence interface of Rh(111) with bcc Ta(110)", "coincidence interface of Rh(111) with β-Si3N4(0001)"], "about": "r²SCAN forms and saddles in the DFT code, from a learned potential's search, with the other methods as single points on those structures, scaled to their own lattices. They're at 0 K, with one defect in a small periodic cell. Each activation energy counts from the lowest state in its own cell, so an interface that binds the mover can have a higher one than the crystal and still carry more. H, B, C, N and O were made to travel only as interstitials. Guests weren't tried inside the liner or cap. This sort missed its lab check, of activation energies along wires' interfaces. Differences between liners or caps were off by 0.39 eV, or 128% of their measured size. Real liners and caps are often amorphous, and ours are crystals."}, {"for": ["coincidence interface of Rh(111) with hcp Co(0001)"], "about": "Each activation energy counts from the lowest state in its own cell, so an interface that binds the mover can have a higher one than the crystal and still carry more. H, B, C, N and O were made to travel only as interstitials. Guests weren't tried inside the liner or cap. This sort missed its lab check, of activation energies along wires' interfaces. Differences between liners or caps were off by 0.39 eV, or 128% of their measured size. Real liners and caps are often amorphous, and ours are crystals."}, {"for": ["coincidence interface of Rh(111) with two sheets of graphene"], "about": "r²SCAN+rVV10 forms and saddles in the DFT code, from a learned potential's search, with the other methods as single points on those structures, scaled to their own lattices. They're at 0 K, with one defect in a small periodic cell. Each activation energy counts from the lowest state in its own cell, so an interface that binds the mover can have a higher one than the crystal and still carry more. H, B, C, N and O were made to travel only as interstitials. Guests weren't tried inside the liner or cap. This sort missed its lab check, of activation energies along wires' interfaces. Differences between liners or caps were off by 0.39 eV, or 128% of their measured size. Real liners and caps are often amorphous, and ours are crystals."}], "members": [{"member": "coherent interface of Rh(111) with Ru(0001)", "r²SCAN": -0.08, "PBEsol": -0.09, "RPBE": -0.07}, {"member": "coincidence interface of Rh(111) with N-terminated TiN(111)", "r²SCAN": -0.92, "PBEsol": -0.94, "RPBE": -0.93}, {"member": "coincidence interface of Rh(111) with N-terminated WC-type TaN(0001)", "r²SCAN": -0.73, "PBEsol": -0.73, "RPBE": -0.9}, {"member": "coincidence interface of Rh(111) with N-terminated wurtzite AlN(000-1)", "note": "For Cl in place of Rh, with one Rh vacancy, at the interface: in this narrow cell it can travel through its periodic image, by a closed row of displaced atoms or by leaving a part of itself behind, which is no lone defect's route. Such forms, and the hops whose proposed paths do so, were set aside. ", "r²SCAN": -0.73, "PBEsol": -0.63, "RPBE": -0.69}, {"member": "coincidence interface of Rh(111) with O-terminated α-quartz SiO2(0001)", "note": "For Cl as an interstitial, or on a site beside an interstitial Rh atom, at the interface: at its highest point in either direction the two sides have sheared by 0.4 Å, which one defect couldn't do to a wide interface, so that barrier may depend on the cell's width. For Cl as an interstitial, or on a site beside an interstitial Rh atom, at the interface: the host can rebuild around it into a structure that is 0.27 eV lower in r²SCAN, at the relaxations' settings. That was set aside, so its forms here are only metastable, and a route through rebuilt ones might have a lower top.", "r²SCAN": -0.07, "PBEsol": -0.32, "RPBE": -0.16}, {"member": "coincidence interface of Rh(111) with Si-terminated 3C-SiC(111)", "r²SCAN": -0.2, "PBEsol": -0.56, "RPBE": -0.25}, {"member": "coincidence interface of Rh(111) with Ta-terminated WC-type TaN(0001)", "note": "For Cl in place of Rh, with one Rh vacancy, at the interface: in this narrow cell it can travel through its periodic image, by a closed row of displaced atoms or by leaving a part of itself behind, which is no lone defect's route. Such forms, and the hops whose proposed paths do so, were set aside. ", "r²SCAN": -0.18, "PBEsol": -0.48, "RPBE": -0.26}, {"member": "coincidence interface of Rh(111) with Ti(0001)", "note": "For Cl in place of Rh, with one Rh vacancy, at the interface: at its highest point in either direction the two sides have sheared by 0.4 Å, which one defect couldn't do to a wide interface, so that barrier may depend on the cell's width. For Cl in place of Rh, with one Rh vacancy, at the interface: the host can rebuild around it into a structure that is 3.32 eV lower in r²SCAN, at the relaxations' settings. That was set aside, so its forms here are only metastable, and a route through rebuilt ones might have a lower top. For Cl as an interstitial, or on a site beside an interstitial Rh atom, at the interface: in this narrow cell it can travel through its periodic image, by a closed row of displaced atoms or by leaving a part of itself behind, which is no lone defect's route. Such forms, and the hops whose proposed paths do so, were set aside. For Cl as an interstitial, or on a site beside an interstitial Rh atom, at the interface: the host can rebuild around it into a structure that is 5.59 eV lower in r²SCAN, at the relaxations' settings. That was set aside, so its forms here are only metastable, and a route through rebuilt ones might have a lower top. For Cl as an interstitial, or on a site beside an interstitial Rh atom, at the interface: it probably lies lower just beyond the searched zone, so it may not stay at the interface.", "r²SCAN": 0.44, "PBEsol": 0.06, "RPBE": 0.33}, {"member": "coincidence interface of Rh(111) with Ti-terminated TiN(111)", "r²SCAN": 0.14, "PBEsol": -0.18, "RPBE": 0.05}, {"member": "coincidence interface of Rh(111) with TiN(001)", "r²SCAN": -0.71, "PBEsol": -0.97, "RPBE": -0.74}, {"member": "coincidence interface of Rh(111) with bcc Ta(110)", "note": "For Cl in place of Rh, with one Rh vacancy, at the interface: in this narrow cell it can travel through its periodic image, by a closed row of displaced atoms or by leaving a part of itself behind, which is no lone defect's route. Such forms, and the hops whose proposed paths do so, were set aside. For Cl as an interstitial, or on a site beside an interstitial Rh atom, at the interface: the host can rebuild around it into a structure that is 1.04 eV lower in r²SCAN, at the relaxations' settings. That was set aside, so its forms here are only metastable, and a route through rebuilt ones might have a lower top. For Cl as an interstitial, or on a site beside an interstitial Rh atom, at the interface: it probably lies lower just beyond the searched zone, so it may not stay at the interface.", "r²SCAN": -0.48, "PBEsol": -0.68, "RPBE": -0.51}, {"member": "coincidence interface of Rh(111) with hcp Co(0001)"}, {"member": "coincidence interface of Rh(111) with two sheets of graphene", "note": "For Cl on a site, at the interface: in RPBE+D4, the program warns that its dispersion energy in the cell without the defect may not compare with other structures'. For Cl on a site, at the interface: in RPBE+D4, the program warns that its dispersion energy at its lowest form may not compare with other structures'. For Cl in place of Rh, with one Rh vacancy, at the interface: in RPBE+D4, the program warns that its dispersion energy in the cell without the defect may not compare with other structures'. For Cl in place of Rh, with one Rh vacancy, at the interface: in RPBE+D4, the program warns that its dispersion energy at its lowest form may not compare with other structures'. For Cl as an interstitial, or on a site beside an interstitial Rh atom, at the interface: in RPBE+D4, the program warns that its dispersion energy in the cell without the defect may not compare with other structures'. For Cl as an interstitial, or on a site beside an interstitial Rh atom, at the interface: in RPBE+D4, the program warns that its dispersion energy at its lowest form may not compare with other structures'. For Cl as an interstitial, or on a site beside an interstitial Rh atom, at the interface: in RPBE+D4, the program warns that its dispersion energy at its highest point along [-101] may not compare with other structures'.", "r²SCAN+rVV10": -2.26, "rev-vdW-DF2": -2.31, "RPBE+D4": -3.09}, {"member": "coincidence interface of Rh(111) with β-Si3N4(0001)", "r²SCAN": 0.49, "PBEsol": 0.0, "RPBE": 0.38}]}, {"quantity": "activation energy of that mover's dilute flux in the easiest direction less the perfect crystal's, in eV (with the segregation energy counted)", "methods_and_checks": [{"for": ["coherent interface of Rh(111) with Ru(0001)", "coincidence interface of Rh(111) with N-terminated TiN(111)", "coincidence interface of Rh(111) with N-terminated WC-type TaN(0001)", "coincidence interface of Rh(111) with N-terminated wurtzite AlN(000-1)", "coincidence interface of Rh(111) with O-terminated α-quartz SiO2(0001)", "coincidence interface of Rh(111) with Si-terminated 3C-SiC(111)", "coincidence interface of Rh(111) with Ta-terminated WC-type TaN(0001)", "coincidence interface of Rh(111) with Ti(0001)", "coincidence interface of Rh(111) with Ti-terminated TiN(111)", "coincidence interface of Rh(111) with TiN(001)", "coincidence interface of Rh(111) with bcc Ta(110)", "coincidence interface of Rh(111) with β-Si3N4(0001)"], "about": "r²SCAN forms and saddles in the DFT code, from a learned potential's search, with the other methods as single points on those structures, scaled to their own lattices. They're at 0 K, with one defect in a small periodic cell. Each activation energy counts from the lowest state in its own cell, so an interface that binds the mover can have a higher one than the crystal and still carry more. H, B, C, N and O were made to travel only as interstitials. Guests weren't tried inside the liner or cap. This sort missed its lab check, of activation energies along wires' interfaces. Differences between liners or caps were off by 0.39 eV, or 128% of their measured size. Real liners and caps are often amorphous, and ours are crystals."}, {"for": ["coincidence interface of Rh(111) with hcp Co(0001)"], "about": "Each activation energy counts from the lowest state in its own cell, so an interface that binds the mover can have a higher one than the crystal and still carry more. H, B, C, N and O were made to travel only as interstitials. Guests weren't tried inside the liner or cap. This sort missed its lab check, of activation energies along wires' interfaces. Differences between liners or caps were off by 0.39 eV, or 128% of their measured size. Real liners and caps are often amorphous, and ours are crystals."}, {"for": ["coincidence interface of Rh(111) with two sheets of graphene"], "about": "r²SCAN+rVV10 forms and saddles in the DFT code, from a learned potential's search, with the other methods as single points on those structures, scaled to their own lattices. They're at 0 K, with one defect in a small periodic cell. Each activation energy counts from the lowest state in its own cell, so an interface that binds the mover can have a higher one than the crystal and still carry more. H, B, C, N and O were made to travel only as interstitials. Guests weren't tried inside the liner or cap. This sort missed its lab check, of activation energies along wires' interfaces. Differences between liners or caps were off by 0.39 eV, or 128% of their measured size. Real liners and caps are often amorphous, and ours are crystals."}], "members": [{"member": "coherent interface of Rh(111) with Ru(0001)", "r²SCAN": -0.2, "PBEsol": -0.19, "RPBE": -0.2}, {"member": "coincidence interface of Rh(111) with N-terminated TiN(111)", "r²SCAN": -2.44, "PBEsol": -2.28, "RPBE": -2.5}, {"member": "coincidence interface of Rh(111) with N-terminated WC-type TaN(0001)", "r²SCAN": -2.46, "PBEsol": -2.29, "RPBE": -2.73}, {"member": "coincidence interface of Rh(111) with N-terminated wurtzite AlN(000-1)", "note": "For Cl in place of Rh, with one Rh vacancy, at the interface: in this narrow cell it can travel through its periodic image, by a closed row of displaced atoms or by leaving a part of itself behind, which is no lone defect's route. Such forms, and the hops whose proposed paths do so, were set aside. ", "r²SCAN": -2.41, "PBEsol": -2.23, "RPBE": -2.35}, {"member": "coincidence interface of Rh(111) with O-terminated α-quartz SiO2(0001)", "note": "For Cl as an interstitial, or on a site beside an interstitial Rh atom, at the interface: at its highest point in either direction the two sides have sheared by 0.4 Å, which one defect couldn't do to a wide interface, so that barrier may depend on the cell's width. For Cl as an interstitial, or on a site beside an interstitial Rh atom, at the interface: the host can rebuild around it into a structure that is 0.27 eV lower in r²SCAN, at the relaxations' settings. That was set aside, so its forms here are only metastable, and a route through rebuilt ones might have a lower top.", "r²SCAN": -3.38, "PBEsol": -3.43, "RPBE": -3.45}, {"member": "coincidence interface of Rh(111) with Si-terminated 3C-SiC(111)", "r²SCAN": -1.39, "PBEsol": -1.48, "RPBE": -1.33}, {"member": "coincidence interface of Rh(111) with Ta-terminated WC-type TaN(0001)", "note": "For Cl in place of Rh, with one Rh vacancy, at the interface: in this narrow cell it can travel through its periodic image, by a closed row of displaced atoms or by leaving a part of itself behind, which is no lone defect's route. Such forms, and the hops whose proposed paths do so, were set aside. ", "r²SCAN": -0.93, "PBEsol": -1.18, "RPBE": -0.9}, {"member": "coincidence interface of Rh(111) with Ti(0001)", "note": "For Cl in place of Rh, with one Rh vacancy, at the interface: at its highest point in either direction the two sides have sheared by 0.4 Å, which one defect couldn't do to a wide interface, so that barrier may depend on the cell's width. For Cl in place of Rh, with one Rh vacancy, at the interface: the host can rebuild around it into a structure that is 3.32 eV lower in r²SCAN, at the relaxations' settings. That was set aside, so its forms here are only metastable, and a route through rebuilt ones might have a lower top. For Cl as an interstitial, or on a site beside an interstitial Rh atom, at the interface: in this narrow cell it can travel through its periodic image, by a closed row of displaced atoms or by leaving a part of itself behind, which is no lone defect's route. Such forms, and the hops whose proposed paths do so, were set aside. For Cl as an interstitial, or on a site beside an interstitial Rh atom, at the interface: the host can rebuild around it into a structure that is 5.59 eV lower in r²SCAN, at the relaxations' settings. That was set aside, so its forms here are only metastable, and a route through rebuilt ones might have a lower top. For Cl as an interstitial, or on a site beside an interstitial Rh atom, at the interface: it probably lies lower just beyond the searched zone, so it may not stay at the interface.", "r²SCAN": -0.97, "PBEsol": -1.28, "RPBE": -0.93}, {"member": "coincidence interface of Rh(111) with Ti-terminated TiN(111)", "r²SCAN": -0.84, "PBEsol": -1.09, "RPBE": -0.87}, {"member": "coincidence interface of Rh(111) with TiN(001)", "r²SCAN": -2.4, "PBEsol": -2.7, "RPBE": -2.37}, {"member": "coincidence interface of Rh(111) with bcc Ta(110)", "note": "For Cl in place of Rh, with one Rh vacancy, at the interface: in this narrow cell it can travel through its periodic image, by a closed row of displaced atoms or by leaving a part of itself behind, which is no lone defect's route. Such forms, and the hops whose proposed paths do so, were set aside. For Cl as an interstitial, or on a site beside an interstitial Rh atom, at the interface: the host can rebuild around it into a structure that is 1.04 eV lower in r²SCAN, at the relaxations' settings. That was set aside, so its forms here are only metastable, and a route through rebuilt ones might have a lower top. For Cl as an interstitial, or on a site beside an interstitial Rh atom, at the interface: it probably lies lower just beyond the searched zone, so it may not stay at the interface.", "r²SCAN": -1.29, "PBEsol": -1.56, "RPBE": -1.24}, {"member": "coincidence interface of Rh(111) with hcp Co(0001)"}, {"member": "coincidence interface of Rh(111) with two sheets of graphene", "note": "For Cl on a site, at the interface: in RPBE+D4, the program warns that its dispersion energy in the cell without the defect may not compare with other structures'. For Cl on a site, at the interface: in RPBE+D4, the program warns that its dispersion energy at its lowest form may not compare with other structures'. For Cl in place of Rh, with one Rh vacancy, at the interface: in RPBE+D4, the program warns that its dispersion energy in the cell without the defect may not compare with other structures'. For Cl in place of Rh, with one Rh vacancy, at the interface: in RPBE+D4, the program warns that its dispersion energy at its lowest form may not compare with other structures'. For Cl as an interstitial, or on a site beside an interstitial Rh atom, at the interface: in RPBE+D4, the program warns that its dispersion energy in the cell without the defect may not compare with other structures'. For Cl as an interstitial, or on a site beside an interstitial Rh atom, at the interface: in RPBE+D4, the program warns that its dispersion energy at its lowest form may not compare with other structures'. For Cl as an interstitial, or on a site beside an interstitial Rh atom, at the interface: in RPBE+D4, the program warns that its dispersion energy at its highest point along [-101] may not compare with other structures'.", "r²SCAN+rVV10": -5.21, "rev-vdW-DF2": -5.15, "RPBE+D4": -6.03}, {"member": "coincidence interface of Rh(111) with β-Si3N4(0001)", "r²SCAN": -1.96, "PBEsol": -2.22, "RPBE": -1.91}]}]}